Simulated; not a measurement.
{"material": "P6₃/mmc PtSb(10-11) on P-4m2 InGaSb₂(001) [zincblende (100)]", "family": "metals on semiconductors and insulators", "design": {"substrate": "InGaSb2", "film": "PtSb", "fit": 1}, "method": "One abrupt interface between two stoichiometric slabs in vacuum, at 0 K, with the film strained to the substrate. Indices are on the axes of each space group's standard setting. Each crystal was relaxed beforehand in r²SCAN+rVV10 in VASP. The learned potential PET-MAD ranked its faces and endings, and with D3 chose the arrangement, and but for magnetic metals and some other magnets set the film's thinning and inner displacements and each slab's far face, which DFT holds as they are. r²SCAN+rVV10 in our DFT code (PAW, 480 eV, dipole correction) relaxed up to 6 Å on each side of the interface, and the same atoms of each slab alone, for up to three pairs of endings. The values are those of the pair with the highest work of separation less the cost of its two cuts, which is the potential's less what the bare slabs gain in DFT. Band edges are those of the unstrained bulk crystals in HSE06, plus any spin–orbit shift from r²SCAN in VASP, lined up by the atoms' potentials in each slab's middle, and followed to the interface along any field there.", "check_against_measurements": {"summary": "The barriers were compared with published measurements on 249 pairs, whatever face was measured and with a pair's two barriers related by its measured gap, and were 0.45 eV off for electrons and 0.53 for holes (root mean square), with the largest misses on wide gaps. Their differences between two substrates under one metal beat predicting none, though for electrons only narrowly without the gaps of over 5 eV, but those between two metals on one substrate didn't: they were 0.44 eV off against 0.38, though 70% of those measured at 0.2 eV or more had the right sign. The works were compared with those of 62 pairs, mostly from liquid drops on ceramics or glass and then raised by 28% (the median by which the solid metals' calculated surface energies exceed their liquids' measured surface tensions), and were 0.76 J/m² too high on average, most of all on nitrides, SiC and diamond, and their differences were worse than predicting none (1.04 against 0.54 J/m²). The dipole is unchecked. Where two metals' barriers were calculated to differ by 0.65 eV or more, the measured difference was typically a third of that, so a ranking of metals is the calculation's, and may not hold in real contacts. The 25 electron barriers that were calculated at 0.6 eV or less, with 1.5 eV or more for holes, were 0.5 eV too low on average. About a fifth of the library was added after this comparison: most of its magnets, ordered alloys and semimetals, every crystal of over 24 atoms, and those with Pr, Nd or a noble gas. Eleven electron barriers with those metals, seven of them Cr's, were then 0.77 eV off, or 0.43 without Cr on BN, which was 2.2 eV too low. Three more were stopped unfinished.", "properties": {"electron barrier": {"bar": "missed, with an error in a change of substrate of 0.63 eV, against a bar of 0.40 and 1.31 for predicting no change", "least_change_taken_as_resolved": "0.65 eV"}, "hole barrier": {"bar": "missed, with an error in a change of substrate of 0.80 eV, against a bar of 0.40 and 1.71 for predicting no change", "least_change_taken_as_resolved": "0.8 eV"}}, "failed": {"a barrier's change between two metals on one substrate": "an error of 0.44 eV, against a bar of 0.40 and 0.38 for predicting no change", "work of separation": "an error in a change of 1.04 J/m², against a bar of 0.45 and 0.54 for predicting no change"}}, "warnings": ["Under this face, InGaSb₂'s ordered cell has planes with unlike shares of In and Ga, where a random alloy's are alike. So its bare levels and the values belong to this ordering and ending, and needn't be the alloy's.", "InGaSb₂ is a small ordered cell, which stands for a crystal whose mixed atoms are usually disordered. Its gap and band edges may differ from a random one's by a few tenths of an eV.", "Nothing tests how far the two crystals would react in time, or whether this interface could be grown. Other faces, endings or oxygen contents can give very different values."], "caution": "Some of these results are doubtful; see the notes after them.", "substrate": {"formula": "InGaSb2", "space_group": "P-4m2", "lattice_lengths_A": [4.445, 4.445, 6.388], "face": "(001)", "cells_in_the_ending": 2, "outer_planes_before_relaxing": "In, Sb₂ at 1.7 Å", "on_the_relaxed_bare_face": "each element's outermost atom lies at a depth of 0.0 Å for In, 0.2 Å for Sb and 1.8 Å for Ga", "hse06_gap_eV": 0.11, "r2scan_rvv10_gap_without_spin_orbit_coupling_eV": 0.06, "spin_orbit_coupling_included": true, "bare_ionisation_energy_eV": 4.17, "bare_electron_affinity_eV": 4.06}, "film": {"formula": "PtSb", "space_group": "P6_3/mmc", "lattice_lengths_A": [4.16, 4.16, 5.52], "face": "(10-11)", "cells_in_the_ending": 1, "outer_planes_before_relaxing": "Pt, PtSb at 1.4 Å, Sb at 1.8 Å", "on_the_relaxed_bare_face": "each element's outermost atom lies at a depth of 0.0 Å for Pt and 0.9 Å for Sb", "note": "The lattice lengths are the unstrained crystal's, and the bare levels the strained film's.", "bare_work_function_eV": 4.98}, "fit": "3 cells of PtSb(10-11) on 4 of InGaSb₂(001), with [01-1-1] along [010], in 79.0 Å² and 112 atoms; the film is strained by +0.7% and −4.7% in the plane and +3.7% along its normal", "values": {"electron_barrier_eV": -0.02, "hole_barrier_eV": 0.13, "work_of_separation_J_per_m2": 1.72, "shortest_distance_across_A": 2.57, "interface_dipole_eV": 0.93}, "standard_errors": {"work_of_separation_J_per_m2": 0.03, "electron_barrier_eV": 0.2, "hole_barrier_eV": 0.2, "interface_dipole_eV": 0.22, "shortest_distance_across_A": 0.04}, "definitions": {"electron_barrier_eV": "The substrate's conduction edge less the Fermi level.", "hole_barrier_eV": "The Fermi level less the substrate's valence edge.", "work_of_separation_J_per_m2": "The energy to part the interface into two relaxed slabs, with the film still strained.", "shortest_distance_across_A": "The shortest distance between an atom of the substrate and one of the film.", "interface_dipole_eV": "How far joining raises the film's levels against the substrate's, from where a common vacuum level puts them.", "standard_errors": "Rough allowances for tied endings, a field in a slab, charge in r²SCAN's bands or a semimetal's gap on the k-mesh. They aren't statistical, and leave out the method's own error."}, "search": ["the learned potential PET-MAD, with D3's dispersion, relaxed 32 placings of 4 pairs of endings, and has a work of separation of 1.77 J/m² for this one", "InGaSb₂(001) is made neutral by a partly filled outer plane, and ends, before relaxing and in 2 cells of its face, in In, Sb₂ at 1.7 Å", "PtSb ends, before relaxing and in one cell of its face, in Pt, PtSb at 1.4 Å, Sb at 1.8 Å", "InGaSb₂'s indices are on its ordered cell's axes, and its (001) is the (100) face of its parent zincblende"], "other_endings": ["in the same DFT with InGaSb₂ ending in Ga, Sb₂ at 1.5 Å, which ranks 0.02 J/m² behind: electron barrier −0.03 eV, hole barrier 0.14 eV, dipole +0.76 eV and work of separation 1.67 J/m², with a bare ionisation energy of 4.36 eV for InGaSb₂ and Pt–Ga nearest across (its joined cell's furthest atom, of Ga, moved 1.71 Å; less sure, for charge in r²SCAN's own bands, a negative barrier, a rearranged joined cell and a rearranged bare slab)", "in the same DFT with InGaSb₂ ending in Ga, Sb₂ at 1.5 Å and PtSb ending in PtSb, Sb at 0.5 Å, Pt at 1.8 Å, which ranks 0.82 J/m² behind: electron barrier 0.02 eV, hole barrier 0.09 eV, dipole +0.39 eV and work of separation 0.88 J/m², with a bare ionisation energy of 4.36 eV for InGaSb₂, a bare work function of 4.66 eV for PtSb and Pt–Ga nearest across (its joined cell's furthest atom, of Ga, moved 1.09 Å; less sure, for charge in r²SCAN's own bands and a rearranged bare slab)", "another pair of endings ties with the first, in this ranking or in the potential's alone, so its values could have come first"], "bonding": "shortest distance across 2.57 Å (Pt–Ga, the film's atom first); contacts within 1.17 times their covalent radii and 0.7 Å of both atoms' shortest: Pt–Ga 1.3 per nm² at 2.57 Å, Pt–Sb 7.6 per nm² at 2.62–2.78 Å, Pt–In 5.1 per nm² at 2.70–2.78 Å, Sb–In 1.3 per nm² at 3.14 Å", "structure": {"cell_A": [[0.0, 8.889, 0.0], [-8.889, 0.0, 0.0], [0.0, 0.0, 50.4]], "symbols": "In Sb Sb Ga Ga Sb Sb In In Sb Sb Ga Ga Sb Sb In In Sb Sb Ga Ga Sb Sb In In Sb Sb Ga Ga Sb Sb In In Sb Sb Ga Ga Sb Sb In In Sb Sb Ga Ga Sb Sb In In Sb Sb Ga Ga Sb Sb In In Sb Sb Ga Ga Sb Sb In Sb Pt Sb Pt Sb Pt Sb Pt Sb Pt Sb Pt Sb Pt Sb Pt Sb Pt Sb Pt Sb Pt Sb Pt Sb Pt Sb Pt Sb Pt Sb Pt Sb Pt Sb Pt Sb Pt Sb Pt Sb Pt Sb Pt Sb Pt Sb Pt", "substrate_atoms": 64, "positions_from_the_learned_potential_A": [[-0.0, 0.01, 7.61], [-0.0, 6.23, 7.76], [-0.0, 2.68, 7.76], [-2.23, 6.67, 9.3], [-2.23, 2.23, 9.3], [-6.64, 4.45, 10.83], [-2.24, 4.45, 10.83], [0.0, 0.0, 12.53], [0.0, 4.44, 12.53], [0.0, 6.67, 14.24], [0.0, 2.22, 14.24], [-2.22, 6.67, 15.72], [-2.22, 2.22, 15.72], [-6.67, 4.44, 17.21], [-2.22, 4.44, 17.21], [0.0, 0.0, 18.92], [0.0, 4.44, 18.92], [0.0, 6.67, 20.63], [0.0, 2.22, 20.63], [-2.22, 6.67, 22.11], [-2.22, 2.22, 22.11], [-6.67, 4.44, 23.6], [-2.22, 4.44, 23.6], [0.0, 0.0, 25.31], [0.0, 4.44, 25.31], [-0.02, 6.66, 27.02], [-0.11, 2.25, 27.07], [-2.2, 6.94, 28.66], [-2.34, 2.39, 28.62], [-6.69, 4.4, 29.91], [-2.78, 4.58, 30.05], [-0.22, 5.65, 30.76], [-4.45, 4.46, 7.61], [-4.45, 1.78, 7.76], [-4.45, 7.13, 7.76], [-6.67, 2.23, 9.3], [-6.67, 6.67, 9.3], [-2.2, 0.0, 10.83], [-6.69, 0.01, 10.83], [-4.44, 4.44, 12.53], [-4.44, 0.0, 12.53], [-4.44, 2.22, 14.24], [-4.44, 6.67, 14.24], [-6.67, 2.22, 15.72], [-6.67, 6.67, 15.72], [-2.22, 0.0, 17.21], [-6.67, 0.0, 17.21], [-4.44, 4.44, 18.92], [-4.44, 0.0, 18.92], [-4.44, 2.22, 20.63], [-4.44, 6.67, 20.63], [-6.67, 2.22, 22.11], [-6.67, 6.67, 22.11], [-2.22, 0.0, 23.6], [-6.67, 0.0, 23.6], [-4.44, 4.44, 25.31], [-4.44, 0.0, 25.31], [-4.5, 2.2, 27.04], [-4.29, 6.67, 26.96], [-6.74, 2.15, 28.5], [-6.56, 6.48, 28.25], [-0.75, 0.19, 29.9], [-6.37, 8.67, 29.76], [-3.67, 8.69, 30.64], [-7.45, 5.27, 42.79], [-7.2, 2.55, 42.35], [-0.9, 2.93, 42.37], [-5.51, 4.26, 41.05], [-7.14, 2.61, 39.69], [-0.94, 2.88, 39.51], [-6.62, 6.1, 39.28], [-8.25, 4.47, 37.93], [-1.01, 2.81, 36.64], [-6.64, 6.06, 36.4], [-6.37, 3.39, 36.11], [-8.07, 1.76, 34.83], [-6.68, 6.06, 33.39], [-6.43, 3.36, 33.32], [-0.34, 3.44, 32.98], [-4.82, 4.96, 31.66], [-1.52, 8.24, 42.79], [-1.27, 5.52, 42.35], [-3.86, 5.89, 42.37], [-8.47, 7.22, 41.05], [-1.22, 5.57, 39.69], [-3.91, 5.84, 39.51], [-0.69, 0.18, 39.28], [-2.32, 7.43, 37.93], [-3.95, 5.79, 36.59], [-0.71, 0.11, 36.42], [-0.45, 6.3, 36.14], [-2.1, 4.58, 34.8], [-0.84, 0.04, 33.61], [-0.5, 6.26, 33.38], [-3.24, 6.53, 33.1], [-7.98, 7.99, 31.73], [-4.49, 2.31, 42.79], [-4.23, 8.48, 42.35], [-6.82, 8.86, 42.37], [-2.55, 1.29, 41.05], [-4.18, 8.53, 39.69], [-6.87, 8.81, 39.51], [-3.65, 3.14, 39.28], [-5.28, 1.5, 37.93], [-6.92, 8.76, 36.6], [-3.69, 3.11, 36.44], [-3.41, 0.43, 36.13], [-5.07, 7.66, 34.82], [-3.74, 3.06, 33.33], [-3.46, 0.41, 33.26], [-6.22, 0.65, 33.1], [-2.18, 2.07, 31.2]], "relaxed_positions_A": [[-0.0, 0.01, 7.61], [-0.0, 6.23, 7.76], [-0.0, 2.68, 7.76], [-2.23, 6.67, 9.3], [-2.23, 2.23, 9.3], [-6.64, 4.45, 10.83], [-2.24, 4.45, 10.83], [0.0, 0.0, 12.53], [0.0, 4.44, 12.53], [0.0, 6.67, 14.24], [0.0, 2.22, 14.24], [-2.22, 6.67, 15.72], [-2.22, 2.22, 15.72], [-6.67, 4.44, 17.21], [-2.22, 4.44, 17.21], [0.0, 0.0, 18.92], [0.0, 4.44, 18.92], [0.0, 6.67, 20.63], [0.0, 2.22, 20.63], [-2.22, 6.67, 22.11], [-2.22, 2.22, 22.11], [-6.67, 4.44, 23.6], [-2.22, 4.44, 23.6], [0.0, 0.0, 25.31], [0.0, 4.44, 25.31], [-0.01, 6.65, 27.02], [-0.09, 2.24, 27.06], [-2.18, 6.97, 28.65], [-2.32, 2.4, 28.61], [-6.71, 4.39, 29.93], [-2.83, 4.6, 30.02], [-0.24, 5.67, 30.85], [-4.45, 4.46, 7.61], [-4.45, 1.78, 7.76], [-4.45, 7.13, 7.76], [-6.67, 2.23, 9.3], [-6.67, 6.67, 9.3], [-2.2, 0.0, 10.83], [-6.69, 0.01, 10.83], [-4.44, 4.44, 12.53], [-4.44, 0.0, 12.53], [-4.44, 2.22, 14.24], [-4.44, 6.67, 14.24], [-6.67, 2.22, 15.72], [-6.67, 6.67, 15.72], [-2.22, 0.0, 17.21], [-6.67, 0.0, 17.21], [-4.44, 4.44, 18.92], [-4.44, 0.0, 18.92], [-4.44, 2.22, 20.63], [-4.44, 6.67, 20.63], [-6.67, 2.22, 22.11], [-6.67, 6.67, 22.11], [-2.22, 0.0, 23.6], [-6.67, 0.0, 23.6], [-4.44, 4.44, 25.31], [-4.44, 0.0, 25.31], [-4.49, 2.2, 27.04], [-4.28, 6.67, 26.95], [-6.73, 2.14, 28.51], [-6.54, 6.45, 28.26], [-0.81, 0.17, 29.99], [-6.4, 8.63, 29.78], [-3.72, 8.78, 30.72], [-7.42, 5.31, 42.87], [-7.17, 2.59, 42.43], [-0.87, 2.97, 42.45], [-5.48, 4.29, 41.12], [-7.12, 2.64, 39.77], [-0.92, 2.92, 39.58], [-6.59, 6.14, 39.36], [-8.22, 4.5, 38.01], [-0.99, 2.85, 36.7], [-6.63, 6.09, 36.46], [-6.37, 3.43, 36.19], [-8.06, 1.77, 34.91], [-6.64, 6.14, 33.35], [-6.42, 3.43, 33.45], [-0.34, 3.42, 33.04], [-4.83, 4.95, 31.67], [-1.5, 8.27, 42.87], [-1.24, 5.55, 42.43], [-3.83, 5.93, 42.45], [-8.44, 7.26, 41.12], [-1.19, 5.61, 39.77], [-3.88, 5.88, 39.58], [-0.66, 0.21, 39.36], [-2.29, 7.47, 38.01], [-3.92, 5.83, 36.65], [-0.69, 0.12, 36.47], [-0.46, 6.3, 36.22], [-2.1, 4.56, 34.84], [-0.84, 0.05, 33.68], [-0.46, 6.27, 33.51], [-3.23, 6.54, 33.13], [-8.01, 8.04, 31.78], [-4.46, 2.35, 42.87], [-4.21, 8.52, 42.43], [-6.8, 8.89, 42.45], [-2.52, 1.33, 41.12], [-4.15, 8.57, 39.77], [-6.84, 8.84, 39.58], [-3.63, 3.18, 39.36], [-5.25, 1.54, 38.01], [-6.89, 8.79, 36.68], [-3.69, 3.15, 36.52], [-3.42, 0.45, 36.22], [-5.07, 7.67, 34.87], [-3.72, 3.09, 33.33], [-3.46, 0.45, 33.35], [-6.22, 0.69, 33.18], [-2.22, 2.14, 31.16]], "largest_force_eV_per_A": 0.028}, "notes_on_the_results": {"known_limit": "Against measurements of liquid metals on crystals with a gap, this method's works of separation did worse than predicting no change. They are those of ideal, clean faces, and can be many times the measured ones, above all on diamond, SiC and nitrides. ", "warnings": ["InGaSb₂'s bare levels, and so the dipole, are those of its partly filled plane, and may be far from a real surface's. So may the line-up, where the crystals hardly bond.", "r²SCAN inverts InGaSb₂'s bands, at least with spin–orbit coupling, so its shifts are those of its p and s levels at Γ, which were told apart once beforehand. Its edges are less sure for that.", "The Fermi level has reached r²SCAN's own conduction band, whose carriers hold it back, so the barriers are less sure. The edges are read just behind the relaxed atoms.", "A negative barrier's size isn't reliable, since the edges were corrected after the charge had settled, and the k-mesh misses the band's extremum. It means that there is little or no barrier, and that the other is about the gap.", "The joined cell has rearranged, moving an atom of In in InGaSb₂ by 1.5 Å, and another search could end elsewhere.", "Alone, the slab of InGaSb₂ has rearranged, moving an atom of In by 1.4 Å. Its bare levels are that slab's, and the work is measured against it."]}, "run_times": ["structure search with the learned potential PET-MAD and D3 (112 atoms): 247 s on 16 vCPUs (AMD EPYC).", "r²SCAN+rVV10 potentials and edges of a bulk crystal in our DFT code (4 atoms): 4 s on 16 vCPUs (AMD EPYC).", "HSE06 band edges of a bulk crystal in our DFT code (4 atoms): 6 s on 16 vCPUs (AMD EPYC).", "r²SCAN+rVV10 relaxation of a slab in our DFT code, 7 runs (48 to 112 atoms): 76 to 472 s each on 16 vCPUs (Intel Xeon).", "r²SCAN+rVV10 single point of a slab in our DFT code, 7 runs (48 to 112 atoms): 48 to 550 s each on 16 vCPUs (Intel Xeon)."]}